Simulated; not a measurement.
{"property": "nucleation of a metal on a surface: a small cluster, flat against heaped", "metal": "Sb", "atoms": 6, "substrate": "hydroxylated monoclinic HfO₂(-111), with 2.3 terminal OH and 2.3 bridging OH per nm²", "series": ["Sb clusters on hydroxylated monoclinic HfO₂(-111), with 2.3 terminal OH and 2.3 bridging OH per nm², by the number of atoms", "Clusters of 6 atoms on hydroxylated monoclinic HfO₂(-111), with 2.3 terminal OH and 2.3 bridging OH per nm², by the metal", "Clusters of 6 Sb atoms, by the substrate"], "slab": "The slab was cut from the bulk crystal, with 3 trilayers, of which the lowest is held. Water was split on it, at places that were sought with the learned potential PET-MAD and ranked in r²SCAN+rVV10. Its back has the same ending, which is held too. Its cell has 126 atoms. A terminal OH can lean over to bridge two Hf at almost no change of energy, so an adsorbate can move it. On the like face of ZrO₂ every OH is bridging.", "method": "Plane-wave PAW DFT, with a dipole correction, a 2×2 k-mesh and 0.03 eV of Gaussian smearing, from which the energies are extrapolated to none. r²SCAN+rVV10 (cutoff 570 eV) chose the structures. PBEsol (510 eV) and rev-vdW-DF2 (510 eV) relaxed those again wherever they give a value, with no wider search. All are on r²SCAN+rVV10's lattice. HSE06+D3(BJ) (510 eV) gives single points on r²SCAN+rVV10's structures. In the DFT code each final energy had a search for lower electronic states with collinear spins, which doesn't try every magnetic order. There is no spin–orbit, zero-point or thermal term, and no vibrations were calculated. The free atom is in each method's lowest state, which needn't be the real atom's.", "search": "The learned potentials PET-MAD-S v1.6.0 and PET-OMat-S v1.0.0 (with D3) and a third one relaxed 490 random, grown and altered starts, and any that split or came within 4.3 Å of its periodic image was dropped. r²SCAN+rVV10 at 450 eV on a 1×1 k-mesh shifted off Γ began to relax 22 of their low structures, and went on with 7, of which 3 had the full settings. A potential also chose some of the relaxations' steps, but every structure here ends on DFT's own forces (at most 0.06 eV/Å, or 0.08 in the other relaxed methods).", "definitions": "A cluster is heaped if an atom sits on top of others, or stands over 1.2 Å above one and clearly further from the slab, so an upright one counts. Any other is called flat, and can be tilted, puckered or even three-dimensional. Either may be a saddle. One under which a bond of the slab has parted counts apart, as reacted. Reactions, alloying and defects weren't searched for. But for their difference, the energies are of the lower of flat and heaped, and a positive binding is a gain.", "known_errors": "This method missed our own marks against measurements. In r²SCAN+rVV10, dimers' binding on metals had a median error of 47% (0.09 eV; always guessing the measured median gives 34%), too strong in 6 of 14, with the right sign in 10 of 11 changes over 0.1 eV. Lone atoms' binding, nearly all on metals, had a median error of 26% (0.53 eV; always guessing the measured median gives 15%), too strong in 21 of 26, with the right sign in 48 of 62 changes over 0.1 eV. Whether the flat cluster of six is the lower gave the observed wetting in 50 of 59 pairs, and wrongly said 'wets' in 9 and 'does not wet' in 0, while guessing that metals alone are wetted gets 50. No nitride, silica or passivated face was among these. A search of twice the effort from another seed, on 25 random pairs of this sort, ended over 0.1 eV lower for 8 of 129 structures and as much higher for 1 (by at most 1.2 eV, or 11% of that one's binding against free atoms). It found 6 forms that the first hadn't, and missed 3. With a denser mesh (and a metal one layer thicker) or a wider sheet, the binding per atom of 12 clusters of four against free atoms moved by at most 0.09 eV (2%). Heaped less flat moved by at most 0.11 eV (10% of its mean size), but for one case whose new search missed the lowest heap, by 2.0 eV.", "energies_eV": {"heaped less flat, for the whole cluster (positive if flat is lower)": {"r²SCAN+rVV10": -1.6, "rev-vdW-DF2": -1.63, "HSE06+D3(BJ)": -1.44}, "binding per atom, against lone adatoms": {"r²SCAN+rVV10": 1.54, "PBEsol": 1.8, "rev-vdW-DF2": 1.61, "HSE06+D3(BJ)": 1.51}, "binding of the last atom, against a lone adatom": {"r²SCAN+rVV10": 1.97, "PBEsol": 2.43, "rev-vdW-DF2": 2.11}, "binding per atom, against free atoms": {"r²SCAN+rVV10": 2.43, "PBEsol": 2.7, "rev-vdW-DF2": 2.55, "HSE06+D3(BJ)": 2.57}, "binding against two clusters, of 4 and 2 atoms": {"r²SCAN+rVV10": 0.76, "PBEsol": 1.04, "rev-vdW-DF2": 0.83, "HSE06+D3(BJ)": 0.83}, "binding against two clusters, of 3 and 3 atoms": {"r²SCAN+rVV10": 1.47, "PBEsol": 1.92, "rev-vdW-DF2": 1.67}}, "agreement_on_the_sign": {"heaped less flat, for the whole cluster (positive if flat is lower)": "all 3 methods agree", "binding per atom, against lone adatoms": "all 4 methods agree"}, "changes_of_form": ["In PBEsol the flat cluster reacted with the surface."], "structures_in_r²SCAN+rVV10": {"surface_cell_ang": [[11.87, 0.0], [-4.94, 11.03]], "flat": {"shape": "planar", "raised_atoms": 0, "distances_between_neighbours_ang": [2.67, 2.71, 2.74, 2.99, 2.99, 3.0, 3.1], "each_atom's_nearest_in_the_slab_ang": ["O 2.30, H 2.61", "Hf 3.13, O 3.19, O 3.36, H 3.37", "O 2.21", "Hf 3.28", "O 2.17, H 2.48", "O 3.11, Hf 3.30, H 3.39"], "heights_over_the_clean_slab's_highest_atom_but_H_ang": [1.51, 1.51, 2.04, 1.45, 2.01, 1.43], "largest_move_of_a_slab_atom_but_H_ang": 0.39, "bader_charge_e": 0.27, "atoms'_Hirshfeld_moments_muB": [0.0, 0.0, 0.0, 0.0, 0.0, 0.0], "moment_of_the_cell_muB": 0.0, "highest_filled_and_lowest_empty_level_on_the_mesh_from_the_vacuum_eV": [-4.79, -3.52], "binding_within_the_cluster_lifted_off_and_frozen_eV": 10.78, "binding_of_that_frozen_cluster_to_the_slab_eV": 2.22, "distance_to_its_periodic_image_ang": 5.7, "atoms_from_its_middle_ang": ["Sb 0.73 0.85 -0.15", "Sb -1.39 2.96 -0.15", "Sb -3.09 0.97 0.38", "Sb -1.02 -1.26 -0.21", "Sb 1.51 -2.75 0.35", "Sb 3.26 -0.76 -0.23"], "nearest_slab_atoms_ang": ["O 1.62 -3.63 -1.64", "O -4.11 0.53 -1.52", "O 0.90 1.70 -2.27", "H 2.58 -3.76 -1.65", "H -5.05 0.62 -1.29", "H 1.40 2.57 -1.99", "O 3.59 0.76 -2.92", "Hf -1.00 2.54 -3.23", "O -2.06 4.44 -2.90", "Hf -1.47 -1.46 -3.45", "Hf 4.61 -1.16 -3.21", "H 0.61 -5.04 -1.87"]}, "heaped": {"shape": "three-dimensional", "raised_atoms": 4, "distances_between_neighbours_ang": [2.83, 2.85, 2.85, 2.86, 2.86, 2.87, 2.87, 2.89, 2.91], "each_atom's_nearest_in_the_slab_ang": ["O 2.92, O 3.12, Hf 3.24", "H 4.19", "H 3.56", "O 3.18, H 3.22, Hf 3.24, O 3.40, H 3.40, O 3.64", "H 3.34", "H 5.70"], "heights_over_the_clean_slab's_highest_atom_but_H_ang": [1.25, 3.8, 3.58, 1.53, 2.7, 5.04], "largest_move_of_a_slab_atom_but_H_ang": 0.1, "bader_charge_e": 0.15, "atoms'_Hirshfeld_moments_muB": [0.0, 0.0, 0.0, 0.0, 0.0, 0.0], "moment_of_the_cell_muB": 0.0, "highest_filled_and_lowest_empty_level_on_the_mesh_from_the_vacuum_eV": [-5.31, -3.43], "binding_within_the_cluster_lifted_off_and_frozen_eV": 13.25, "binding_of_that_frozen_cluster_to_the_slab_eV": 1.35, "distance_to_its_periodic_image_ang": 7.8, "atoms_from_its_middle_ang": ["Sb 0.42 1.15 -1.73", "Sb 0.85 -1.85 0.82", "Sb 2.04 0.72 0.60", "Sb -0.86 -1.36 -1.46", "Sb -2.05 0.94 -0.28", "Sb -0.40 0.40 2.06"], "nearest_slab_atoms_ang": ["O 2.82 -0.02 -2.94", "O -1.31 0.25 -4.17", "H -2.70 -3.82 -2.43", "Hf -0.04 1.79 -4.87", "Hf -0.19 -1.64 -4.62", "H -2.03 3.50 -2.44", "O 1.55 -2.43 -3.61", "H 2.05 -1.70 -3.19"]}}, "states_in_HSE06+D3(BJ)": {"flat": {"moment_of_the_cell_muB": 0.0, "highest_filled_and_lowest_empty_level_on_the_mesh_from_the_vacuum_eV": [-4.91, -3.32]}, "heaped": {"moment_of_the_cell_muB": 0.0, "highest_filled_and_lowest_empty_level_on_the_mesh_from_the_vacuum_eV": [-5.51, -3.2]}, "clean slab": {"band_edges_from_the_vacuum_on_a_2x2_mesh_through_Gamma_eV": [-7.74, -1.76]}, "D3's_part_of_heaped_less_flat_which_can_jump_with_coordination_eV": 0.85}, "lone_adatom": {"binding_against_the_free_atom_eV": {"r²SCAN+rVV10": 0.89, "PBEsol": 0.9, "rev-vdW-DF2": 0.94, "HSE06+D3(BJ)": 1.06}, "in_r²SCAN+rVV10": {"each_atom's_nearest_in_the_slab_ang": ["O 2.14"], "heights_over_the_clean_slab's_highest_atom_but_H_ang": [1.11], "largest_move_of_a_slab_atom_but_H_ang": 0.54, "bader_charge_e": 0.09, "atoms'_Hirshfeld_moments_muB": [0.9], "moment_of_the_cell_muB": 1.0, "highest_filled_and_lowest_empty_level_on_the_mesh_from_the_vacuum_eV": [-4.69, -3.23]}}, "free_atom's_unpaired_electrons": {"r²SCAN+rVV10": 3.0, "PBEsol": 3.0, "rev-vdW-DF2": 3.0, "HSE06+D3(BJ)": 3.0}, "clean_slab_in_r²SCAN+rVV10": {"band_edges_from_the_vacuum_on_a_2x2_mesh_through_Gamma_eV": [-7.01, -2.15]}, "other_runs": "Those of the lone adatom, the clean slab and the other references are in this pair's record of two atoms, and each smaller cluster's in its own.", "run_times": ["relaxations with a learned potential, and not DFT, 5 runs (132 atoms): 1 to 35 s each on one shared H100.", "search for a cluster's structures on the learned potential PET-MAD-S v1.6.0 (132 atoms): 966 s on 8 vCPUs (AMD EPYC).", "search for a cluster's structures on the learned potential PET-OMat-S v1.0.0 (132 atoms): 768 s on 8 vCPUs (AMD EPYC).", "r²SCAN+rVV10 points of a first look at a cluster, in the DFT code, 10 runs (132 atoms): 13 to 23 s each on one H100.", "r²SCAN+rVV10 points of a first look at a cluster (first steps chosen on PET-MAD-S v1.6.0, corrected to them), in the DFT code, 6 runs (132 atoms): 24 to 44 s each on one H100.", "r²SCAN+rVV10 points of a first look at a cluster (first steps chosen on PET-OMat-S v1.0.0, corrected to them), in the DFT code, 6 runs (132 atoms): 20 to 33 s each on one H100.", "r²SCAN+rVV10 points that relax a cluster (first steps chosen on PET-OMat-S v1.0.0, corrected to them), in the DFT code, 2 runs (132 atoms): 16 to 27 s each on one H100.", "r²SCAN+rVV10 points that relax a cluster, in the DFT code, 4 runs (132 atoms): 9 to 67 s each on one H100.", "r²SCAN+rVV10 points that relax a cluster (first steps chosen on PET-MAD-S v1.6.0, corrected to them), in the DFT code (132 atoms): 46 s on one H100.", "r²SCAN+rVV10 points that relax a cluster, with the search for lower states (first steps chosen on PET-OMat-S v1.0.0, corrected to them), in the DFT code, 2 runs (132 atoms): 54 to 65 s each on one H100.", "r²SCAN+rVV10 points that relax a cluster, with the search for lower states, in the DFT code (132 atoms): 56 s on one H100.", "PBEsol points that relax a cluster, with the search for lower states (first steps chosen on PET-OMat-S v1.0.0, corrected to them), in the DFT code, 2 runs (132 atoms): 26 to 58 s each on one H100.", "rev-vdW-DF2 points that relax a cluster, with the search for lower states (first steps chosen on PET-OMat-S v1.0.0, corrected to them), in the DFT code, 2 runs (132 atoms): 33 to 57 s each on one H100.", "HSE06+D3(BJ) single point of a cluster on its slab, with the search for lower states, in the DFT code, 2 runs (132 atoms): 115 to 128 s each on one H100.", "r²SCAN+rVV10 single points of a cluster lifted off its slab, with the search for lower states, in the DFT code, 2 runs (6 atoms): 11 to 18 s each on one H100."]}